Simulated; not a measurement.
{"series": "Adsorption of SiHMe3 on the Cl-ended (100) faces of Si and Ge", "what_changes": "the share of Ge", "about": "These values are gathered from the members' own records, and the series may have further members that aren't given here. A pair of members is compared in the methods that have both. The methods disagree on it if two put it in opposite orders, each by more than any stated margin, and it's otherwise too close to tell if one is within that margin. Signs are counted likewise. A percentage is null where the mean size is within the margin. Agreement between methods doesn't show that they're right.", "quantities": [{"quantity": "adsorption energy, in eV", "methods_and_checks": ["Plane-wave PAW DFT, with one adsorbate in a periodic slab's cell. A learned potential proposed the poses, r²SCAN+rVV10 relaxed the best, and the other functionals took its lowest structure, which they relaxed again on metals and left as it was elsewhere, so another form may be lower in them. Each value is for the lowest structure found in which the adsorbate stays whole, counted from the clean slab and the free adsorbate, and is negative for binding. A member that reacted in every start, or in effect in its lowest structure, is missing. Reactions weren't searched for and no barrier was calculated, so a member with no remark on a lower product may be only metastable too. Members can also differ in their cell, as each one's coverage shows, and unlike surfaces in their slab's thickness and in how fully they're ended."], "members": [{"member": "Si(100)-(2×1), with one Cl on each dimer atom", "note": "0.8 per nm²; no bond to the surface; its class is unchecked against measurements", "r²SCAN+rVV10": -0.28, "rev-vdW-DF2": -0.26, "RPBE-D3": -0.28, "HSE06-D3": -0.32, "ωB97M-V": -0.31}, {"member": "Si₀.₅Ge₀.₅(100)-(2×1), with one Cl on each dimer atom", "note": "0.8 per nm²; no bond to the surface; its class is unchecked against measurements", "r²SCAN+rVV10": -0.27, "rev-vdW-DF2": -0.25, "RPBE-D3": -0.28, "HSE06-D3": -0.32, "ωB97M-V": -0.3}, {"member": "Ge(100)-(2×1), with one Cl on each dimer atom", "note": "0.8 per nm²; no bond to the surface; its class is unchecked against measurements", "r²SCAN+rVV10": -0.27, "rev-vdW-DF2": -0.24, "RPBE-D3": -0.27, "HSE06-D3": -0.31, "ωB97M-V": -0.29}], "agreement": {"margin": 0.05, "all methods": {"on_each_member's_sign": {"agree": 3, "disagree": 0}, "on_each_pair's_order": {"agree": 0, "disagree": 0, "too_close_to_tell": 3}}, "rev-vdW-DF2 against r²SCAN+rVV10": {"on_each_member's_sign": {"agree": 3, "disagree": 0}, "on_each_pair's_order": {"agree": 0, "disagree": 0, "too_close_to_tell": 3}, "mean_difference": 0.0233, "mean_absolute_difference_as_percent_of_the_mean_size": 8.5, "mean_absolute_difference_in_changes_between_members_as_percent_of_their_mean_size": null}, "RPBE-D3 against r²SCAN+rVV10": {"on_each_member's_sign": {"agree": 3, "disagree": 0}, "on_each_pair's_order": {"agree": 0, "disagree": 0, "too_close_to_tell": 3}, "mean_difference": -0.00333, "mean_absolute_difference_as_percent_of_the_mean_size": 1.2, "mean_absolute_difference_in_changes_between_members_as_percent_of_their_mean_size": null}, "HSE06-D3 against r²SCAN+rVV10": {"on_each_member's_sign": {"agree": 3, "disagree": 0}, "on_each_pair's_order": {"agree": 0, "disagree": 0, "too_close_to_tell": 3}, "mean_difference": -0.0433, "mean_absolute_difference_as_percent_of_the_mean_size": 15.9, "mean_absolute_difference_in_changes_between_members_as_percent_of_their_mean_size": null}, "ωB97M-V against r²SCAN+rVV10": {"on_each_member's_sign": {"agree": 3, "disagree": 0}, "on_each_pair's_order": {"agree": 0, "disagree": 0, "too_close_to_tell": 3}, "mean_difference": -0.0267, "mean_absolute_difference_as_percent_of_the_mean_size": 9.8, "mean_absolute_difference_in_changes_between_members_as_percent_of_their_mean_size": null}}}]}